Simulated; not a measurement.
{"formula": "Fr3Sb2Cl9", "space_group": "P-3m1", "property": "band gap", "method": {"name": "HSE06, without phonons or spin–orbit coupling, but for the values that name the coupling", "program": "dft", "known_error": "In our tests on 31 oxides and halides of Zn, Cd, Ga, In, Ge, Sn or Sb, HSE06's gap was nearly always narrower than the measured one, by 0.55 eV on average."}, "notes": ["HSE06's band edges were sought on its k-mesh, at points where the ground state's bands lie at or near their edges, and where its own levels pointed to a narrower gap. So a place that symmetry doesn't fix is usually taken from those bands, and is only rough.", "The change that spin–orbit coupling makes to the gap is from HSE06 made self-consistent with it.", "Coordinates of k are in the reciprocal axes of the conventional cell.", "The remaining notes are on the crystal's structure and ground state.", "Nearly all the compounds of Fr from which the hull is built are copies of like elements' compounds, so a missing competing phase is likelier than usual."], "structure": {"cell": {"a": 7.572, "c": 9.296}, "sites": [["Fr", "1a", 0, 0, 0], ["Fr", "2d", "1/3", "2/3", 0.3303], ["Sb", "2d", "1/3", "2/3", 0.8114], ["Cl", "3e", 0.5, 0, 0], ["Cl", "6i", 0.1732, 0.8268, 0.6636]], "relaxed_in": "r²SCAN+rVV10", "starting_structure": "a guess, made by putting other elements into another crystal's structure, with its cell estimated from like compounds, by learned potentials and a fit to DFT's volumes"}, "values": {"band_gap_eV": 2.95, "gap_type": "indirect", "valence_top_at": "Γ", "conduction_bottom_at": "near k = (0, 0.17, 0.42)", "least_direct_gap_eV": 3.05, "least_direct_gap_at": "Γ", "band_gap_with_spin_orbit_eV": 2.67, "least_direct_gap_with_spin_orbit_eV": 2.84}, "ground_state": {"method": "r²SCAN+rVV10", "program": "dft", "energy_above_hull_meV_per_atom": 0, "band_gap_eV": 2.48, "band_gap_with_spin_orbit_eV": 2.22, "magnetic_order": "none"}, "run_times": {"this_property": ["HSE06 single point with band energies (14 atoms, 18 k-points, bands at 3 k-points): 21 s on 32 vCPUs (Intel Xeon).", "HSE06 single point with band energies (14 atoms, 9 k-points, bands at 2 k-points): 22 s on 16 vCPUs (Intel Xeon).", "HSE06+SOC single point with band energies (14 atoms, 9 k-points, bands at 2 k-points): 9.6 min on 32 vCPUs (Intel Xeon).", "Together these used 5.4 vCPU-hours."]}}